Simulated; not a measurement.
{"series": "Reactions of Nb((CH3)3CN)(N(CH3)2)3 in the gas: exchange at Nb–N(CH3)2", "what_changes": "the other molecule", "about": "These values are gathered from the members' own records, and the series may have further members that aren't given here. A pair of members is compared in the methods that have both. The methods disagree on it if two put it in opposite orders, each by more than any stated margin, and it's otherwise too close to tell if one is within that margin. Signs are counted likewise. A percentage is null where the mean size is within the margin. Agreement between methods doesn't show that they're right.", "quantities": [{"quantity": "the reaction's enthalpy at 298 K, in kJ/mol", "methods_and_checks": ["Single points in def2-TZVPD in PySCF, on ωB97X-D3(BJ) structures (or in a few cases ωB97X-V's) that the learned potential OrbMol-v2 proposed, with harmonic thermal terms. Each is one reaction of free molecules in the gas, which was listed by rule, and the pair may react faster in another way. Against measurements on small molecules, ωB97M-V missed three of our five marks. Its reaction enthalpies are off by 7 kJ/mol on average (8%) in 27 cases with no transition metal, which passed, and by 20 (24%) in 14 with one, which missed. Its 16 rates of abstraction are off threefold on average, which passed. Its 12 other rates are off twentyfold, and their changes between like cases by 106%, which missed. The worst are its only two of transition metals: Ti(NMe2)4 with NH3 is ten million times too slow, for no known reason, and Fe(CO)4 with H2, which changes spin, 20,000 times too fast. Its 20 activation energies are off by 7 kJ/mol (42%), which missed. In that order CCSD(T), which lacks that Ti case, is off by 6%, 16%, elevenfold, eightfold and 21%. Four more cases have no calculated rate. Nearly all the rates are of silanes and germanes, and none is of Mo, W, Ru, Rh or Ir, nor of an exchange between centres, a silylation, an addition to an oxo or a transfer of O."], "members": [{"member": "Nb((CH3)3CN)(N(CH3)2)3 + (CH3)2NNH2 → Nb(CH3N(CH3)NH)((CH3)3CN)(N(CH3)2)2 + HN(CH3)2", "ωB97M-V": -36.8, "PW6B95-D3(BJ)": -36.0, "PBE0-D3(BJ)": -31.2, "r²SCAN-D4": -32.1}, {"member": "Nb((CH3)3CN)(N(CH3)2)3 + (CH3)3CNH2 → Nb((CH3)3CNH)((CH3)3CN)(N(CH3)2)2 + HN(CH3)2", "ωB97M-V": -1.7, "PW6B95-D3(BJ)": -1.5, "PBE0-D3(BJ)": -0.2, "r²SCAN-D4": 1.5}, {"member": "Nb((CH3)3CN)(N(CH3)2)3 + Al(CH3)2Cl → Nb((CH3)3CN)(N(CH3)2)2Cl + Al(N(CH3)2)(CH3)2", "note": "Its own record has doubts.", "ωB97M-V": -24.6, "PW6B95-D3(BJ)": -25.3, "PBE0-D3(BJ)": -24.9, "r²SCAN-D4": -26.9}, {"member": "Nb((CH3)3CN)(N(CH3)2)3 + Al(CH3)3 → Nb((CH3)3CN)(N(CH3)2)2(CH3) + Al(N(CH3)2)(CH3)2", "note": "Its own record has doubts.", "ωB97M-V": -3.0, "PW6B95-D3(BJ)": 1.1, "PBE0-D3(BJ)": 0.8, "r²SCAN-D4": 0.1}, {"member": "Nb((CH3)3CN)(N(CH3)2)3 + AlCl3 → Nb((CH3)3CN)(N(CH3)2)2Cl + Al(N(CH3)2)Cl2", "note": "Its own record has doubts.", "ωB97M-V": -47.9, "PW6B95-D3(BJ)": -49.1, "PBE0-D3(BJ)": -49.1, "r²SCAN-D4": -49.4}, {"member": "Nb((CH3)3CN)(N(CH3)2)3 + AlH(CH3)2 → NbH((CH3)3CN)(N(CH3)2)2 + Al(N(CH3)2)(CH3)2", "note": "Its own record has doubts.", "ωB97M-V": -12.0, "PW6B95-D3(BJ)": -6.2, "PBE0-D3(BJ)": -6.3, "r²SCAN-D4": -7.3}, {"member": "Nb((CH3)3CN)(N(CH3)2)3 + AlH3 → NbH((CH3)3CN)(N(CH3)2)2 + AlH2(N(CH3)2)", "note": "Its own record has doubts.", "ωB97M-V": -14.3, "PW6B95-D3(BJ)": -9.6, "PBE0-D3(BJ)": -9.7, "r²SCAN-D4": -11.3}, {"member": "Nb((CH3)3CN)(N(CH3)2)3 + BCl3 → Nb((CH3)3CN)(N(CH3)2)2Cl + BCl2N(CH3)2", "note": "Its own record has doubts.", "ωB97M-V": -166.2, "PW6B95-D3(BJ)": -167.4, "PBE0-D3(BJ)": -166.6, "r²SCAN-D4": -165.2}, {"member": "Nb((CH3)3CN)(N(CH3)2)3 + BH3 → NbH((CH3)3CN)(N(CH3)2)2 + BH2N(CH3)2", "note": "Its own record has doubts.", "ωB97M-V": -83.7, "PW6B95-D3(BJ)": -82.1, "PBE0-D3(BJ)": -82.7, "r²SCAN-D4": -79.3}, {"member": "Nb((CH3)3CN)(N(CH3)2)3 + CH3CH(CH3)OH → Nb(CH3CH(CH3)O)((CH3)3CN)(N(CH3)2)2 + HN(CH3)2", "note": "Its own record has doubts.", "ωB97M-V": -65.1, "PW6B95-D3(BJ)": -64.0, "PBE0-D3(BJ)": -61.9, "r²SCAN-D4": -64.7}, {"member": "Nb((CH3)3CN)(N(CH3)2)3 + CH3OH → Nb((CH3)3CN)(N(CH3)2)2(CH3O) + HN(CH3)2", "note": "Its own record has doubts.", "ωB97M-V": -57.4, "PW6B95-D3(BJ)": -56.3, "PBE0-D3(BJ)": -54.7, "r²SCAN-D4": -59.0}, {"member": "Nb((CH3)3CN)(N(CH3)2)3 + H2O2 → Nb((CH3)3CN)(N(CH3)2)2(OOH) + HN(CH3)2", "note": "Its own record has doubts.", "ωB97M-V": -68.3, "PW6B95-D3(BJ)": -67.6, "PBE0-D3(BJ)": -61.9, "r²SCAN-D4": -74.4}, {"member": "Nb((CH3)3CN)(N(CH3)2)3 + HCOOH → Nb((CH3)3CN)(N(CH3)2)2(HCOO) + HN(CH3)2", "ωB97M-V": -88.2, "PW6B95-D3(BJ)": -86.5, "PBE0-D3(BJ)": -79.7, "r²SCAN-D4": -87.9}, {"member": "Nb((CH3)3CN)(N(CH3)2)3 + HCl → Nb((CH3)3CN)(N(CH3)2)2Cl + HN(CH3)2", "ωB97M-V": -98.2, "PW6B95-D3(BJ)": -100.7, "PBE0-D3(BJ)": -101.0, "r²SCAN-D4": -101.6}, {"member": "Nb((CH3)3CN)(N(CH3)2)3 + HI → Nb((CH3)3CN)(N(CH3)2)2I + HN(CH3)2", "ωB97M-V": -97.1, "PW6B95-D3(BJ)": -102.7, "PBE0-D3(BJ)": -104.9, "r²SCAN-D4": -99.5}, {"member": "Nb((CH3)3CN)(N(CH3)2)3 + N2H4 → Nb((CH3)3CN)(N(CH3)2)2(NH2NH) + HN(CH3)2", "ωB97M-V": -24.2, "PW6B95-D3(BJ)": -22.4, "PBE0-D3(BJ)": -20.7, "r²SCAN-D4": -22.6}, {"member": "Nb((CH3)3CN)(N(CH3)2)3 + Si2H6 → Nb((CH3)3CN)(N(CH3)2)2(SiH3) + SiH3N(CH3)2", "ωB97M-V": 18.4, "PW6B95-D3(BJ)": 24.0, "PBE0-D3(BJ)": 24.6, "r²SCAN-D4": 29.7}, {"member": "Nb((CH3)3CN)(N(CH3)2)3 + Si2H6 → NbH((CH3)3CN)(N(CH3)2)2 + CH3N(CH3)SiH2SiH3", "ωB97M-V": 42.9, "PW6B95-D3(BJ)": 50.1, "PBE0-D3(BJ)": 48.9, "r²SCAN-D4": 53.3}, {"member": "Nb((CH3)3CN)(N(CH3)2)3 + SiH(CH3)3 → NbH((CH3)3CN)(N(CH3)2)2 + Si(CH3)3(N(CH3)2)", "ωB97M-V": 26.0, "PW6B95-D3(BJ)": 36.3, "PBE0-D3(BJ)": 34.1, "r²SCAN-D4": 36.9}, {"member": "Nb((CH3)3CN)(N(CH3)2)3 + SiH2Cl2 → Nb((CH3)3CN)(N(CH3)2)2(SiHCl2) + HN(CH3)2", "note": "Its own record has doubts.", "ωB97M-V": 45.5, "PW6B95-D3(BJ)": 39.0, "PBE0-D3(BJ)": 33.7, "r²SCAN-D4": 48.6}, {"member": "Nb((CH3)3CN)(N(CH3)2)3 + SiH2Cl2 → Nb((CH3)3CN)(N(CH3)2)2Cl + SiH2ClN(CH3)2", "note": "Its own record has doubts.", "ωB97M-V": -78.5, "PW6B95-D3(BJ)": -78.2, "PBE0-D3(BJ)": -78.9, "r²SCAN-D4": -78.9}, {"member": "Nb((CH3)3CN)(N(CH3)2)3 + SiH2Cl2 → NbH((CH3)3CN)(N(CH3)2)2 + SiHCl2N(CH3)2", "note": "Its own record has doubts.", "ωB97M-V": 6.0, "PW6B95-D3(BJ)": 14.0, "PBE0-D3(BJ)": 12.2, "r²SCAN-D4": 15.4}, {"member": "Nb((CH3)3CN)(N(CH3)2)3 + SiH2I2 → Nb((CH3)3CN)(N(CH3)2)2I + SiH2IN(CH3)2", "note": "Its own record has doubts.", "ωB97M-V": -95.2, "PW6B95-D3(BJ)": -93.8, "PBE0-D3(BJ)": -94.2, "r²SCAN-D4": -94.0}, {"member": "Nb((CH3)3CN)(N(CH3)2)3 + SiH4 → Nb((CH3)3CN)(N(CH3)2)2(SiH3) + HN(CH3)2", "ωB97M-V": 71.6, "PW6B95-D3(BJ)": 68.8, "PBE0-D3(BJ)": 60.4, "r²SCAN-D4": 72.9}, {"member": "Nb((CH3)3CN)(N(CH3)2)3 + SiHCl3 → Nb((CH3)3CN)(N(CH3)2)2(SiCl3) + HN(CH3)2", "ωB97M-V": 32.7, "PW6B95-D3(BJ)": 25.8, "PBE0-D3(BJ)": 20.6, "r²SCAN-D4": 36.6}, {"member": "Nb((CH3)3CN)(N(CH3)2)3 + Zn(C2H5)2 → Nb((CH3)3CN)(N(CH3)2)2(C2H5) + Zn(N(CH3)2)(C2H5)", "ωB97M-V": 60.7, "PW6B95-D3(BJ)": 64.6, "PBE0-D3(BJ)": 61.2, "r²SCAN-D4": 61.4}], "agreement": {"margin": 4.0, "all methods": {"on_each_member's_sign": {"agree": 24, "disagree": 0, "too_close_to_tell": 2}, "on_each_pair's_order": {"agree": 310, "disagree": 1, "too_close_to_tell": 14}}, "PW6B95-D3(BJ) against ωB97M-V": {"on_each_member's_sign": {"agree": 24, "disagree": 0, "too_close_to_tell": 2}, "on_each_pair's_order": {"agree": 313, "disagree": 1, "too_close_to_tell": 11}, "mean_difference": 1.27, "mean_absolute_difference_as_percent_of_the_mean_size": 6.4, "mean_absolute_difference_in_changes_between_members_as_percent_of_their_mean_size": 7.1}, "PBE0-D3(BJ) against ωB97M-V": {"on_each_member's_sign": {"agree": 24, "disagree": 0, "too_close_to_tell": 2}, "on_each_pair's_order": {"agree": 310, "disagree": 1, "too_close_to_tell": 14}, "mean_difference": 1.02, "mean_absolute_difference_as_percent_of_the_mean_size": 9.0, "mean_absolute_difference_in_changes_between_members_as_percent_of_their_mean_size": 9.5}, "r²SCAN-D4 against ωB97M-V": {"on_each_member's_sign": {"agree": 24, "disagree": 0, "too_close_to_tell": 2}, "on_each_pair's_order": {"agree": 315, "disagree": 0, "too_close_to_tell": 10}, "mean_difference": 2.34, "mean_absolute_difference_as_percent_of_the_mean_size": 7.0, "mean_absolute_difference_in_changes_between_members_as_percent_of_their_mean_size": 7.3}}}, {"quantity": "the enthalpy of the fastest path's highest saddle over the free reactants at 298 K, in kJ/mol", "methods_and_checks": ["Single points in def2-TZVPD in PySCF, on ωB97X-D3(BJ) structures (or in a few cases ωB97X-V's) that the learned potential OrbMol-v2 proposed, with harmonic thermal terms. Each is one reaction of free molecules in the gas, which was listed by rule, and the pair may react faster in another way. Against measurements on small molecules, ωB97M-V missed three of our five marks. Its reaction enthalpies are off by 7 kJ/mol on average (8%) in 27 cases with no transition metal, which passed, and by 20 (24%) in 14 with one, which missed. Its 16 rates of abstraction are off threefold on average, which passed. Its 12 other rates are off twentyfold, and their changes between like cases by 106%, which missed. The worst are its only two of transition metals: Ti(NMe2)4 with NH3 is ten million times too slow, for no known reason, and Fe(CO)4 with H2, which changes spin, 20,000 times too fast. Its 20 activation energies are off by 7 kJ/mol (42%), which missed. In that order CCSD(T), which lacks that Ti case, is off by 6%, 16%, elevenfold, eightfold and 21%. Four more cases have no calculated rate. Nearly all the rates are of silanes and germanes, and none is of Mo, W, Ru, Rh or Ir, nor of an exchange between centres, a silylation, an addition to an oxo or a transfer of O."], "members": [{"member": "Nb((CH3)3CN)(N(CH3)2)3 + (CH3)2NNH2 → Nb(CH3N(CH3)NH)((CH3)3CN)(N(CH3)2)2 + HN(CH3)2", "ωB97M-V": 14.7, "PW6B95-D3(BJ)": 21.5, "PBE0-D3(BJ)": 14.5, "r²SCAN-D4": 9.6}, {"member": "Nb((CH3)3CN)(N(CH3)2)3 + (CH3)3CNH2 → Nb((CH3)3CNH)((CH3)3CN)(N(CH3)2)2 + HN(CH3)2", "ωB97M-V": 14.1, "PW6B95-D3(BJ)": 16.3, "PBE0-D3(BJ)": 9.9, "r²SCAN-D4": 8.9}, {"member": "Nb((CH3)3CN)(N(CH3)2)3 + AlH3 → NbH((CH3)3CN)(N(CH3)2)2 + AlH2(N(CH3)2)", "note": "Its own record has doubts.", "ωB97M-V": -116.0, "PW6B95-D3(BJ)": -123.3, "PBE0-D3(BJ)": -120.9, "r²SCAN-D4": -119.5}, {"member": "Nb((CH3)3CN)(N(CH3)2)3 + BCl3 → Nb((CH3)3CN)(N(CH3)2)2Cl + BCl2N(CH3)2", "note": "Its own record has doubts.", "ωB97M-V": -151.7, "PW6B95-D3(BJ)": -149.8, "PBE0-D3(BJ)": -142.8, "r²SCAN-D4": -139.8}, {"member": "Nb((CH3)3CN)(N(CH3)2)3 + CH3CH(CH3)OH → Nb(CH3CH(CH3)O)((CH3)3CN)(N(CH3)2)2 + HN(CH3)2", "note": "Its own record has doubts.", "ωB97M-V": -27.7, "PW6B95-D3(BJ)": -20.6, "PBE0-D3(BJ)": -29.2, "r²SCAN-D4": -35.1}, {"member": "Nb((CH3)3CN)(N(CH3)2)3 + CH3OH → Nb((CH3)3CN)(N(CH3)2)2(CH3O) + HN(CH3)2", "note": "Its own record has doubts.", "ωB97M-V": -25.3, "PW6B95-D3(BJ)": -19.2, "PBE0-D3(BJ)": -27.3, "r²SCAN-D4": -33.7}, {"member": "Nb((CH3)3CN)(N(CH3)2)3 + H2O2 → Nb((CH3)3CN)(N(CH3)2)2(OOH) + HN(CH3)2", "note": "Its own record has doubts.", "ωB97M-V": -38.1, "PW6B95-D3(BJ)": -29.5, "PBE0-D3(BJ)": -37.3, "r²SCAN-D4": -48.4}, {"member": "Nb((CH3)3CN)(N(CH3)2)3 + N2H4 → Nb((CH3)3CN)(N(CH3)2)2(NH2NH) + HN(CH3)2", "ωB97M-V": 8.1, "PW6B95-D3(BJ)": 11.4, "PBE0-D3(BJ)": 6.1, "r²SCAN-D4": 0.0}, {"member": "Nb((CH3)3CN)(N(CH3)2)3 + Si2H6 → Nb((CH3)3CN)(N(CH3)2)2(SiH3) + SiH3N(CH3)2", "ωB97M-V": 46.1, "PW6B95-D3(BJ)": 32.8, "PBE0-D3(BJ)": 38.7, "r²SCAN-D4": 48.7}, {"member": "Nb((CH3)3CN)(N(CH3)2)3 + SiH2Cl2 → Nb((CH3)3CN)(N(CH3)2)2Cl + SiH2ClN(CH3)2", "note": "Its own record has doubts.", "ωB97M-V": -6.4, "PW6B95-D3(BJ)": -8.6, "PBE0-D3(BJ)": -2.4, "r²SCAN-D4": 1.5}, {"member": "Nb((CH3)3CN)(N(CH3)2)3 + SiH2I2 → Nb((CH3)3CN)(N(CH3)2)2I + SiH2IN(CH3)2", "note": "Its own record has doubts.", "ωB97M-V": -41.7, "PW6B95-D3(BJ)": -49.2, "PBE0-D3(BJ)": -46.6, "r²SCAN-D4": -34.8}, {"member": "Nb((CH3)3CN)(N(CH3)2)3 + SiH4 → Nb((CH3)3CN)(N(CH3)2)2(SiH3) + HN(CH3)2", "ωB97M-V": 116.7, "PW6B95-D3(BJ)": 114.2, "PBE0-D3(BJ)": 94.2, "r²SCAN-D4": 102.7}], "agreement": {"margin": 4.0, "all methods": {"on_each_member's_sign": {"agree": 10, "disagree": 0, "too_close_to_tell": 2}, "on_each_pair's_order": {"agree": 59, "disagree": 1, "too_close_to_tell": 6}}, "PW6B95-D3(BJ) against ωB97M-V": {"on_each_member's_sign": {"agree": 12, "disagree": 0}, "on_each_pair's_order": {"agree": 63, "disagree": 0, "too_close_to_tell": 3}, "mean_difference": 0.267, "mean_absolute_difference_as_percent_of_the_mean_size": 11.3, "mean_absolute_difference_in_changes_between_members_as_percent_of_their_mean_size": 10.2}, "PBE0-D3(BJ) against ωB97M-V": {"on_each_member's_sign": {"agree": 11, "disagree": 0, "too_close_to_tell": 1}, "on_each_pair's_order": {"agree": 62, "disagree": 0, "too_close_to_tell": 4}, "mean_difference": -2.99, "mean_absolute_difference_as_percent_of_the_mean_size": 10.4, "mean_absolute_difference_in_changes_between_members_as_percent_of_their_mean_size": 10.0}, "r²SCAN-D4 against ωB97M-V": {"on_each_member's_sign": {"agree": 10, "disagree": 0, "too_close_to_tell": 2}, "on_each_pair's_order": {"agree": 60, "disagree": 0, "too_close_to_tell": 6}, "mean_difference": -2.73, "mean_absolute_difference_as_percent_of_the_mean_size": 15.1, "mean_absolute_difference_in_changes_between_members_as_percent_of_their_mean_size": 12.0}}}]}